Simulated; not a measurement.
{"formula": "Mo3PtGaN", "space_group": "P2_13", "property": "Bader charges", "method": {"name": "r²SCAN, with Bader's analysis of the density", "program": "our DFT code", "known_error": "In our tests on over 100 crystals, our DFT code's and VASP's mean charges of an element differed by 0.01 e in the median, and by about 0.3 e at most, in perchlorates, where our DFT code's match a calculation with all the electrons."}, "notes": ["A Bader charge is not an oxidation state: in a salt it's usually smaller, and in an alloy it also counts how the atoms share the space.", "Our own script averages the atoms' charges, and gives any maximum of the density on a bond between two like atoms of a non-metal or metalloid to those atoms.", "Electrons between the atoms, as in an electride, count as an atom's unless the density has a maximum there.", "The values leave out spin–orbit coupling."], "structure": {"cell": {"a": 6.834}, "sites": [["Mo", "12b", 0.0328, 0.1201, 0.8], ["Pt", "4a", 0.5687, 0.5687, 0.5687], ["Ga", "4a", 0.1808, 0.1808, 0.1808], ["N", "4a", 0.8675, 0.8675, 0.8675]], "relaxed_in": "r²SCAN", "starting_structure": "a guess, made by putting other elements into another crystal's structure, and relaxing or resizing it with learned potentials"}, "values": {"mean_charges_e": {"Mo": 0.88, "Pt": -1.38, "Ga": 0.26, "N": -1.5}, "mean_basin_volumes_Å3": {"Mo": 13.2, "Pt": 19.4, "Ga": 11.9, "N": 8.8}}, "ground_state": {"method": "r²SCAN", "program": "our DFT code", "energy_above_hull_meV_per_atom": 0, "magnetic_order": "none"}, "run_times": {"this_property": ["Our DFT code, r²SCAN single point with Bader charges (24 atoms, 250 k-points): 2.1 min on 4 vCPUs (Intel Xeon)."]}}